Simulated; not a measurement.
{"reaction": "HfH3(CH3O) + SiH4 → HfH4 + SiH3OCH3", "what": "Exchange of ligands in the gas: CH3O on Hf changes places with H on the Si of SiH4.", "about": "One reaction of two uncharged molecules in the gas. The first is a precursor for atomic layer or chemical vapour deposition, a fragment of one or the product of its earlier exchanges, and the other a co-reactant, etchant, by-product or radical that it may meet. Such reactions run where doses overlap, and are only analogues of those on a surface. The reaction was listed by rule, so the same pair may react faster in another way, and its molecules may never have been made. Each is taken as a monomer, though some, such as BH3 and many of Al's, dimerise. Formulas show which atoms are joined, and no multiple bonds.", "method": {"program": "PySCF 2.15.1, in Gaussian basis sets with density fitting. Elements beyond Kr have scalar-relativistic core potentials, and lighter ones no relativity.", "search": "The learned potential OrbMol-v2 searched each molecule's shapes, conformers and spins. It sought the path from random guesses with the bonds half made, and by drawing the free molecules together, and followed each saddle down on both sides. Isomers of one complex are taken to interconvert freely.", "structures": "The lowest few forms of each molecule and the lowest path's saddles were relaxed in ωB97X-D3(BJ), in def2-TZVP with def2-SVP on C and H. So were that path's intermediates, and the reactants' complex and the deepest one where the potential binds them by over 34 kJ/mol, in one whole spin. That functional also gave the harmonic vibrations (by finite differences), the dipoles, the Mayer bond orders and the Hirshfeld charges, whose free atoms are spherical, spin-restricted Hartree–Fock ones.", "energies": "Single points on those structures in def2-TZVPD, with no counterpoise correction. ωB97M-V is the main method, and each molecule has the spin that is lowest in it. Open shells are unrestricted, and so is a singlet saddle, pair's complex or molecule with a partly filled d shell, where ωB97X-D3(BJ) finds that lower. Those states were tested for stability only in that functional, from which the others start. The d⁰ molecules of Cr, Ru and Os were tested too, unless a doubt says otherwise, but are taken as open shells only where all four functionals prefer that by 8 kJ/mol or more, since exact exchange favours it. Other singlet molecules are restricted and untested. r²SCAN has no exact exchange, and usually puts barriers too low. Spin–orbit coupling is left out, but for the levels of free O, OH and halogen atoms, which are from separate first-order PBE0 runs in our DFT code.", "CCSD(T)": "On restricted Hartree–Fock orbitals with a frozen core, in def2-TZVPP, plus MP2's change on going to def2-QZVPP. It isn't extrapolated to a complete basis. Transition metals' outer s and p shells, and the d shells of Ga to Br and In to I, are correlated in these valence bases with no counterpoise correction, which overbinds their saddles and complexes (by up to 26 kJ/mol, or 39%, in a few tests in MP2).", "thermal_terms": "Ideal gases at 1 bar, of rigid rotors with unscaled harmonic vibrations, each in one conformer. The entropy of modes under about 100 cm⁻¹ is damped by Grimme's formula. All the methods share these terms.", "rates": "Transition-state theory from the free reactants over each saddle, with Eckart's tunnelling. That is in series with their meeting, as hard spheres 5 Å across, and with the products' parting, by detailed balance with such a meeting (or for a single product, with its falling apart at kT/h). They're forward rates, in the limit of high pressure, with any complex in a steady state. An error of 10 kJ/mol changes one eightfold at 300 °C. The shared entropies' error can be tenfold too, and isn't in the spread."}, "known_errors": ["Against measurements on small molecules, ωB97M-V missed three of our five marks. Its reaction enthalpies are off by 7 kJ/mol on average (8%) in 27 cases with no transition metal, which passed, and by 20 (24%) in 14 with one, which missed. Its 16 rates of abstraction are off threefold on average, which passed. Its 12 other rates are off twentyfold, and their changes between like cases by 106%, which missed. The worst are its only two of transition metals: Ti(NMe2)4 with NH3 is ten million times too slow, for no known reason, and Fe(CO)4 with H2, which changes spin, 20,000 times too fast. Its 20 activation energies are off by 7 kJ/mol (42%), which missed. In that order CCSD(T), which lacks that Ti case, is off by 6%, 16%, elevenfold, eightfold and 21%. Four more cases have no calculated rate. Nearly all the rates are of silanes and germanes, and none is of Mo, W, Ru, Rh or Ir, nor of an exchange between centres, a silylation, an addition to an oxo or a transfer of O.", "In 47 random cases with a rate, most of them small, a separate search from other random starts gave one over ten times higher in 1 (2%), by 300,000 times, and over ten times lower in 2.", "DFT refines only the potential's lowest saddle for a stage, unless that fails. "], "molecules": {"HfH3(CH3O)": {"spin": "singlet", "reacting_bonds": ["Hf–O 1.88 Å, order 1.14"], "charges_e": ["Hf +0.73"], "dipole_D": 2.43, "symmetry_number": 3}, "SiH4": {"spin": "singlet", "reacting_bonds": ["Si–H 1.48 Å, order 0.96"], "charges_e": ["Si +0.29"], "dipole_D": 0.0, "symmetry_number": 12}, "HfH4": {"spin": "singlet", "reacting_bonds": ["Hf–H 1.85 Å, order 0.96"], "charges_e": ["Hf +0.76"], "dipole_D": 0.01, "symmetry_number": 12}, "SiH3OCH3": {"spin": "singlet", "reacting_bonds": ["Si–O 1.65 Å, order 1.13"], "charges_e": ["Si +0.38"], "dipole_D": 1.22, "symmetry_number": 1}}, "reaction_enthalpy_at_298_K_kJ_mol": {"ωB97M-V": 138.6, "PW6B95-D3(BJ)": 143.3, "PBE0-D3(BJ)": 142.9, "r²SCAN-D4": 146.1, "CCSD(T)": 147.8, "range": "9.2 kJ/mol, 6% of their mean size", "signs": "agree"}, "of_which_zero_point_kJ_mol": -1.0, "reaction_entropy_at_298_K_J_mol_K": 3.2, "ωB97M-V_reaction_free_energy_at_1_bar_kJ_mol": {"100 °C": 137.2, "200 °C": 136.5, "300 °C": 135.7, "400 °C": 134.9}, "paths": [{"whole_spin": "singlet", "tries": 64, "path": "The lowest found. A lower one may exist.", "stages": [{"saddle_between": "the reactants' complex and the products' complex, by descents in DFT", "imaginary_mode_cm-1": "284i", "enthalpy_over_the_free_reactants_at_298_K_kJ_mol": {"ωB97M-V": 69.9, "PW6B95-D3(BJ)": 66.5, "PBE0-D3(BJ)": 64.5, "r²SCAN-D4": 66.6, "CCSD(T)": 69.8, "range": "5.4 kJ/mol, 8% of their mean size", "signs": "agree"}, "of_which_zero_point_kJ_mol": 9.4, "entropy_at_298_K_J_mol_K": -139.4, "parting": ["Hf–O 2.07 Å, order 0.60", "Si–H 1.64 Å, order 0.55"], "forming": ["Hf–H 1.98 Å, order 0.39", "Si–O 1.86 Å, order 0.55"], "other_bonds_between_the_two": ["Hf–Si 3.08 Å, order 0.20"], "charge_on_the_first_reactants_atoms_e": 0.08, "structure_Å": "Hf 0.00 0.00 0.00; C 2.59 0.83 1.69; H 3.51 0.31 1.38; H 2.84 1.82 2.10; H 2.07 0.23 2.45; O 1.73 1.00 0.56; H -1.10 0.38 1.45; H 0.68 -1.72 0.12; H -1.09 -0.06 -1.51; Si 2.02 2.17 -0.85; H 2.91 1.37 -1.72; H 1.47 3.30 -1.67; H 2.85 2.98 0.11; H 0.60 1.44 -1.23"}], "lowest_complexes_found": [{"what": "the products' complex", "enthalpy_over_the_free_reactants_at_298_K_kJ_mol": {"ωB97M-V": 59.5, "PW6B95-D3(BJ)": 59.4, "PBE0-D3(BJ)": 57.3, "r²SCAN-D4": 59.6, "range": "2.3 kJ/mol, 4% of their mean size", "signs": "agree"}, "entropy_at_298_K_J_mol_K": -132.9, "parting": ["Hf–O 2.15 Å, order 0.46", "Si–H 1.88 Å, order 0.34"], "forming": ["Hf–H 1.91 Å, order 0.60", "Si–O 1.74 Å, order 0.73"], "other_bonds_between_the_two": ["Hf–Si 3.15 Å, order 0.17"], "charge_on_the_first_reactants_atoms_e": 0.05}]}], "rates": {"°C": [100, 200, 300, 400], "log10_rate_constant_cm3_per_molecule_and_s": {"ωB97M-V": [-28.7, -24.5, -21.8, -19.9], "PW6B95-D3(BJ)": [-29.3, -25.0, -22.2, -20.2], "PBE0-D3(BJ)": [-29.3, -25.0, -22.2, -20.2], "r²SCAN-D4": [-29.7, -25.3, -22.4, -20.4], "CCSD(T)": [-30.0, -25.5, -22.6, -20.5], "range": [1.3, 1.0, 0.8, 0.6]}, "ωB97M-V_log10_chance_per_collision": [-19.3, -15.2, -12.5, -10.6], "ωB97M-V_limited_at_300_°C_by": "the products' parting, so this is only a ceiling, and the need to line up can make the real rate far lower", "ωB97M-V_tunnelling_factor_at_the_highest_saddle": [1.0, 1.0, 1.0, 1.0]}, "run_times": ["search over shapes, conformers and spins, with the learned potential OrbMol-v2, 4 runs (5 to 9 atoms): 13 to 20 s each on 4 vCPUs (AMD EPYC, Intel Xeon).", "ωB97X-D3(BJ) relaxations and vibrations, and single points in four functionals, in PySCF, 4 runs (5 to 9 atoms): 24 to 253 s each on 4 vCPUs (AMD EPYC, Intel Xeon).", "search for a reaction's path, with the learned potential OrbMol-v2 (14 atoms): 220 s on 16 vCPUs (AMD EPYC).", "ωB97X-D3(BJ) saddle search and vibrations, and single points in four functionals, in PySCF (14 atoms): 967 s on 8 vCPUs (Intel Xeon).", "ωB97X-D3(BJ) relaxation of a complex, its vibrations, and single points in four functionals, in PySCF (14 atoms): 585 s on 8 vCPUs (AMD EPYC).", "CCSD(T) in a triple-zeta basis, and MP2 in that and a quadruple-zeta one, in PySCF (14 atoms): 782 s on 16 vCPUs (AMD EPYC).", "CCSD(T) in a triple-zeta basis, and MP2 in that and a quadruple-zeta one, in PySCF (9 atoms): 240 s on 8 vCPUs (AMD EPYC).", "CCSD(T) in a triple-zeta basis, and MP2 in that and a quadruple-zeta one, in PySCF, 3 runs (5 to 9 atoms): 18 to 110 s each on 4 vCPUs (AMD EPYC, Intel Xeon)."]}